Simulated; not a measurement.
{"title": "Diffusion of I through TiSi₂, as an interstitial", "series": ["I in silicides, between the sites", "Light impurities in TiSi₂, between the sites"], "method": "Plane-wave PAW DFT in VASP 6.6.1, in a neutral periodic cell of the ideal crystal, of fixed size, with no spin–orbit coupling. The supercells have no spin, though PBEsol tested the guest's main structures for a moment. The learned potentials PET-OMat-S 1.0 and PET-MAD-S 1.6 proposed structures and shaped the optimiser's steps, and give none of the values. r²SCAN relaxed them with quicker settings: a coarse 2×2×2 k-mesh, a smearing of 0.2 eV, a cutoff of 400 eV, and softer PAW datasets, some with fewer semicore shells. Those also gave the guest's force constants, by central differences with the host held still. Its final energies are single points at 500 eV, with the recommended or harder datasets, on a 5×5×5 mesh in the coarse mesh's density (Harris's energy), extrapolated from a smearing of 0.1 eV to none. For those each structure was given any symmetry that it had within 0.1 Å, and stretched to those datasets' lattice, which was relaxed at 800 eV. r²SCAN+rVV10, PBEsol and RPBE gave single points at those structures on the coarse mesh, stretched to each one's own lattice (for r²SCAN+rVV10 only to first order, by the pressure), and take r²SCAN's correction for the mesh and its force constants. Each relaxed its own gases and elements.", "search": "Between them the potentials found 47 forms and tried 264 paths. r²SCAN's runs on those that could matter numbered 112 for single points, 1 for relaxations and 11 for searches for saddles. Each new saddle that converged was followed down to its ends. Twenty random cases were searched again, harder and from another seed but with the same potentials. They gave no path that was over 0.02 eV (1%) lower. The guest may push out a host atom that stays near, but the crystal has no other defect. In a real film, grain boundaries are often much faster than the lattice.", "definitions": "A migration barrier is the highest saddle of the lowest path found on which the guest can travel without end in those directions, over its lowest form. Directions are on the conventional cell's three axes. The diffusivity is a lone interstitial's, from harmonic transition-state theory for each hop found, summed over the crystal's network of them. It counts only the guest's own vibrations, and leaves out the host's, tunnelling, recrossing, expansion, melting and changes of phase. The theory fails where a barrier is under a few kT, and an error of 0.1 eV is 0.75 decades at 400 °C. The activation energy and D₀ are those of the tangent to ln D against 1/kT. The permeability is the interstitials' steady flux times a film's thickness, with 1 bar of each named gas on one side and no guest on the other. It assumes a dilute solution, surfaces in equilibrium with the gases, and that no compound of the guest forms, so under a reactive gas it's only a coefficient, to be scaled down to the guest's real activity. A relaxation volume is the defect's swelling of the crystal at a fixed shape: the rise in the cell's pressure times its volume, over the bulk modulus for an even scaling of the perfect crystal. A free crystal's can differ much where the crystal is anisotropic or its atoms shift under pressure, and a small one even in sign. The strain energy is roughly what the even swelling would release, and hasn't been taken off.", "known_errors": "We found no sound measurement for this sort of guest and host, so these values are unchecked. In tests, a still finer mesh moved barriers by up to 0.04 eV (3%) in eight cases, harder datasets at 600 eV by up to 0.01 eV (1%) in six, and a self-consistent density by as much in five. The fine mesh's own correction can be 0.2 eV (about 10%), so the path that the coarse one chose may not be quite the lowest. The cell's size wasn't tested. Relaxation volumes come from the coarse mesh, and were up to 12% off for five interstitials, and probably about 20% for copper's vacancy, though one doubtful test gave 50%. A hop that seemed to lie well under the highest had only one single point, which can miss its top.", "doubts": ["Some of these results are doubtful; see the notes after them."], "host": {"name": "TiSi₂", "structure": "the C54 phase", "space_group": "Fddd (70)", "r²SCAN lattice constants, Å": [4.783, 8.236, 8.526], "r²SCAN bulk modulus, under a uniform stretch with no relaxation, GPa": 151, "supercell": "96 sites, about 12 Å or more from their images", "formation energy, eV per atom": {"r²SCAN": -0.52, "r²SCAN+rVV10": -0.55, "PBEsol": -0.67, "RPBE": -0.52}, "r²SCAN mean Bader charges, e": {"Ti": 1.23, "Si": -0.62}}, "traps": "In r²SCAN, the Si vacancy binds this guest by 4.66 eV. In r²SCAN, the Ti vacancy binds this guest by 2.41 eV. That vacancy isn't a plain one: with the guest a host atom takes another element's site. With vacancies in equilibrium, r²SCAN has at most about 10^-16 of the guests as interstitials at 400 °C. So a measured diffusivity would be that much lower, unless the guest moves faster with vacancies, which wasn't calculated. Such traps lower the effective diffusivity, but not the steady permeation by interstitials.", "values": {"migration barrier within the (0 1 0) plane, eV": {"static": {"r²SCAN": 2.98, "r²SCAN+rVV10": 3.02, "PBEsol": 2.94, "RPBE": 2.72}, "with zero-point energies": {"r²SCAN": 2.97, "r²SCAN+rVV10": 3.01, "PBEsol": 2.93, "RPBE": 2.71}}, "migration barrier in all three dimensions, eV": {"static": {"r²SCAN": 3.13, "r²SCAN+rVV10": 3.19, "PBEsol": 3.18, "RPBE": 2.92}, "with zero-point energies": {"r²SCAN": 3.12, "r²SCAN+rVV10": 3.18, "PBEsol": 3.17, "RPBE": 2.91}}, "agreement": "r²SCAN, r²SCAN+rVV10, PBEsol and RPBE put the lowest static barrier from 2.72 to 3.02 eV, a spread of 10% of r²SCAN's value.", "directions": "At its barrier, travel within the (0 1 0) plane is by separate channels or layers that run different ways, and one guest keeps to one of them. They meet 3.13 eV over the lowest form, in r²SCAN with the quicker settings.", "diffusivity in the fastest direction": {"direction, in r²SCAN at 400 °C": "along [0 0 1]", "log₁₀ D, with D in m²/s": {"100 °C": {"r²SCAN": -46.6, "r²SCAN+rVV10": -47.1, "PBEsol": -46.0, "RPBE": -43.1}, "400 °C": {"r²SCAN": -28.6, "r²SCAN+rVV10": -28.9, "PBEsol": -28.3, "RPBE": -26.7}, "800 °C": {"r²SCAN": -20.3, "r²SCAN+rVV10": -20.5, "PBEsol": -20.1, "RPBE": -19.1}}, "activation energy at 400 °C, eV": {"r²SCAN": 2.98, "r²SCAN+rVV10": 3.02, "PBEsol": 2.94, "RPBE": 2.72}, "log₁₀ D₀ at 400 °C, with D₀ in m²/s": {"r²SCAN": -6.3, "r²SCAN+rVV10": -6.3, "PBEsol": -6.3, "RPBE": -6.3}}, "diffusivity in the slowest direction": {"direction, in r²SCAN at 400 °C": "along [0 1 0]", "log₁₀ D, with D in m²/s": {"100 °C": {"r²SCAN": -49.2, "r²SCAN+rVV10": -50.0, "PBEsol": -50.0, "RPBE": -46.6}, "400 °C": {"r²SCAN": -30.5, "r²SCAN+rVV10": -30.9, "PBEsol": -30.9, "RPBE": -29.1}, "800 °C": {"r²SCAN": -21.8, "r²SCAN+rVV10": -22.1, "PBEsol": -22.1, "RPBE": -21.0}}, "activation energy at 400 °C, eV": {"r²SCAN": 3.11, "r²SCAN+rVV10": 3.17, "PBEsol": 3.16, "RPBE": 2.91}, "log₁₀ D₀ at 400 °C, with D₀ in m²/s": {"r²SCAN": -7.2, "r²SCAN+rVV10": -7.2, "PBEsol": -7.3, "RPBE": -7.3}}, "log₁₀ of the permeability in the fastest direction, in atoms m⁻¹ s⁻¹": {"under I₂": {"100 °C": {"r²SCAN": -88.6, "r²SCAN+rVV10": -86.2, "PBEsol": -83.1, "RPBE": -88.1}, "400 °C": {"r²SCAN": -41.4, "r²SCAN+rVV10": -40.1, "PBEsol": -38.3, "RPBE": -41.1}, "800 °C": {"r²SCAN": -19.4, "r²SCAN+rVV10": -18.6, "PBEsol": -17.5, "RPBE": -19.3}}, "under HI and H₂": {"100 °C": {"r²SCAN": -90.3, "r²SCAN+rVV10": -87.8, "PBEsol": -84.9, "RPBE": -89.3}, "400 °C": {"r²SCAN": -42.5, "r²SCAN+rVV10": -41.1, "PBEsol": -39.5, "RPBE": -42.0}, "800 °C": {"r²SCAN": -20.3, "r²SCAN+rVV10": -19.4, "PBEsol": -18.4, "RPBE": -20.0}}}}, "the lowest form, in r²SCAN": {"form": "The guest is on a site of Si, 0.13 Å from its centre. Site with no atom of its own within 0.7 Å: Si (2.5 Å from the guest). An atom of Si (3.2 Å from the guest) lies off the sites, or shares one. An atom of Si (3.2 Å from the guest) lies off the sites, or shares one.", "guest's nearest atoms' distances, Å": {"Ti": [2.65, 2.65, 2.73, 2.73, 2.89], "Si": [2.79, 2.79, 2.99, 2.99, 3.22, 3.22, 3.24, 3.24, 3.32, 3.32]}, "guest's Bader charge, e": -0.65, "guest's Bader volume, Å³": 22.3, "quanta of the guest's vibrations, meV": [19, 21, 23], "relaxation volume, Å³": 28.4, "strain energy of the fixed cell, eV": 0.28, "atoms around the guest (x y z from it, Å)": "Ti -1.23 -0.92 -2.15; Ti 1.23 -0.92 2.15; Ti -2.47 1.17 0.00; Ti 2.47 1.17 0.00; Si -1.43 0.60 2.33; Si 1.43 0.60 -2.33; Ti 0.00 -2.89 0.00; Si -2.48 -1.67 0.00; Si 2.48 -1.67 0.00; Si -0.94 3.02 -0.64; Si 0.94 3.02 0.64; Si -1.43 1.65 -2.39; Si 1.43 1.65 2.39; Si -1.22 -2.22 2.15; Si 1.22 -2.22 -2.15"}, "the highest saddle for travel within the (0 1 0) plane, in r²SCAN": {"on a hop in which": "an atom of Si moves 3.28 Å, an atom of Si moves 3.02 Å, the guest moves 2.59 Å, an atom of Si moves 1.73 Å and an atom of Si moves 1.22 Å", "form": "The guest lies 1.25 Å from the nearest site, which is one of Si. Sites with no atom of their own within 0.7 Å: Si (1.2 Å from the guest), Si (1.4 Å from the guest). An atom of Si (2.6 Å from the guest) lies off the sites, or shares one. An atom of Si (2.7 Å from the guest) lies off the sites, or shares one.", "guest's nearest atoms' distances, Å": {"Ti": [2.5, 2.58, 2.9, 3.14], "Si": [2.59, 2.66, 2.69, 2.7, 3.15, 3.18]}, "guest's Bader charge, e": -0.65, "guest's Bader volume, Å³": 22.3, "quanta of the guest's vibrations across the path, meV": [16, 26], "relaxation volume, Å³": 34.8, "strain energy of the fixed cell, eV": 0.43, "atoms around the guest (x y z from it, Å)": "Ti -1.58 1.56 -1.15; Ti 2.23 -0.77 1.03; Si -1.24 1.29 1.87; Si 1.93 -0.51 -1.75; Si -1.55 -1.85 -1.19; Si -0.17 -2.41 1.21; Ti -2.60 -0.76 1.04; Ti 0.94 -2.80 -1.06; Si 0.97 2.79 -1.10; Si 2.16 2.08 1.04; Ti -0.25 -0.73 -3.18"}, "the highest saddle for travel in all three dimensions, in r²SCAN": {"on a hop in which": "an atom of Si moves 1.39 Å", "form": "The guest lies 1.43 Å from the nearest site, which is one of Si. Sites with no atom of their own within 0.7 Å: Si (1.4 Å from the guest), Si (1.5 Å from the guest), Si (2.0 Å from the guest). An atom of Si (2.6 Å from the guest) lies off the sites, or shares one. An atom of Si (2.6 Å from the guest) lies off the sites, or shares one. An atom of Si (2.7 Å from the guest) lies off the sites, or shares one.", "guest's nearest atoms' distances, Å": {"Si": [2.58, 2.62, 2.65, 2.66], "Ti": [2.59, 2.6, 2.83, 2.87, 3.24]}, "guest's Bader charge, e": -0.76, "guest's Bader volume, Å³": 22.7, "quanta of the guest's vibrations, meV": [17, 19, 25], "relaxation volume, Å³": 37.1, "strain energy of the fixed cell, eV": 0.48, "atoms around the guest (x y z from it, Å)": "Si -1.84 -1.09 -1.43; Ti -1.49 1.81 -1.11; Ti 2.33 -0.45 1.06; Si -1.08 1.61 1.76; Si 0.25 -2.19 1.46; Si 1.99 -0.15 -1.75; Ti -2.61 -0.36 1.05; Ti 1.03 -2.46 -1.06; Ti -0.18 -0.37 -3.21; Si 2.19 2.37 1.03; Si 1.00 3.05 -1.09"}, "path": {"about": "These hops can be repeated without end, with any steps between forms that differ by under 0.35 Å, which are taken to have no barrier and aren't listed. Energies here are r²SCAN's with the quicker settings, which can be 0.1 eV or more off, over form A, which is the lowest. A form with no energy wasn't fully relaxed in DFT, and its shape may be a learned potential's.", "forms": {"A": {"energy, eV": 0.0, "form": "The guest is on a site of Si, 0.13 Å from its centre. Site with no atom of its own within 0.7 Å: Si (2.5 Å from the guest). An atom of Si (3.2 Å from the guest) lies off the sites, or shares one. An atom of Si (3.2 Å from the guest) lies off the sites, or shares one.", "guest's nearest atoms' distances, Å": {"Ti": [2.65, 2.65, 2.73, 2.73, 2.89], "Si": [2.79, 2.79, 2.99, 2.99, 3.22, 3.22, 3.24, 3.24, 3.32, 3.32]}}, "B": {"energy, eV": null, "form": "The guest is on a site of Si, 0.08 Å from its centre. An atom of Si (3.9 Å from the guest) lies off the sites, or shares one.", "guest's nearest atoms' distances, Å": {"Ti": [2.64, 2.64, 2.71, 2.74, 2.85], "Si": [2.74, 2.76, 2.87, 2.98, 2.98, 3.24, 3.25, 3.25, 3.26]}}, "C": {"energy, eV": null, "form": "The guest is on a site of Si, 0.06 Å from its centre. Site with no atom of its own within 0.7 Å: Si (4.2 Å from the guest). An atom of Si (3.9 Å from the guest) lies off the sites, or shares one. An atom of Si (4.8 Å from the guest) lies off the sites, or shares one.", "guest's nearest atoms' distances, Å": {"Ti": [2.63, 2.64, 2.71, 2.73, 2.84], "Si": [2.78, 2.8, 2.86, 2.96, 2.98, 3.2, 3.25, 3.25, 3.26]}}, "D": {"energy, eV": null, "form": "The guest is on a site of Si, 0.17 Å from its centre. Sites with no atom of their own within 0.7 Å: Si (2.3 Å from the guest), Si (4.4 Å from the guest), Si (4.7 Å from the guest). An atom of Si (3.1 Å from the guest) lies off the sites, or shares one. An atom of Si (3.6 Å from the guest) lies off the sites, or shares one. An atom of Si (4.9 Å from the guest) lies off the sites, or shares one. An atom of Si (5.3 Å from the guest) lies off the sites, or shares one.", "guest's nearest atoms' distances, Å": {"Ti": [2.64, 2.68, 2.71, 2.78, 2.84], "Si": [2.84, 2.88, 2.93, 2.99, 3.11, 3.16, 3.28, 3.29, 3.34]}}, "E": {"energy, eV": null, "form": "The guest is on a site of Si, 0.2 Å from its centre. Sites with no atom of their own within 0.7 Å: Si (2.3 Å from the guest), Si (4.7 Å from the guest). An atom of Si (3.3 Å from the guest) lies off the sites, or shares one. An atom of Si (3.4 Å from the guest) lies off the sites, or shares one. An atom of Si (5.4 Å from the guest) lies off the sites, or shares one.", "guest's nearest atoms' distances, Å": {"Ti": [2.63, 2.68, 2.71, 2.78, 2.86], "Si": [2.84, 2.89, 2.92, 3.01, 3.15, 3.26, 3.27, 3.32, 3.38]}}, "F": {"energy, eV": null, "form": "The guest is on a site of Si, 0.08 Å from its centre. Site with no atom of its own within 0.7 Å: Si (3.1 Å from the guest). An atom of Si (3.5 Å from the guest) lies off the sites, or shares one. An atom of Si (3.7 Å from the guest) lies off the sites, or shares one.", "guest's nearest atoms' distances, Å": {"Ti": [2.62, 2.64, 2.75, 2.77, 2.81], "Si": [2.76, 2.8, 2.86, 2.97, 2.99, 3.22, 3.26, 3.28]}}, "G": {"energy, eV": null, "form": "The guest is on a site of Si, 0.04 Å from its centre. An atom of Si (4.2 Å from the guest) lies off the sites, or shares one.", "guest's nearest atoms' distances, Å": {"Ti": [2.62, 2.62, 2.73, 2.75, 2.82], "Si": [2.78, 2.8, 2.82, 2.97, 3.05, 3.2, 3.24, 3.25, 3.26]}}}, "hops": [{"from": "A", "to": "B", "top, eV": null, "note": "No saddle was shown to join these forms. The path is a learned potential's or a straight one, which DFT checked only by single points."}, {"from": "B", "to": "C", "top, eV": null, "note": "No saddle was shown to join these forms. The path is a learned potential's or a straight one, which DFT checked only by single points."}, {"from": "C", "to": "D", "top, eV": null, "note": "No saddle was shown to join these forms. The path is a learned potential's or a straight one, which DFT checked only by single points."}, {"from": "D", "to": "E", "top, eV": null, "note": "No saddle was shown to join these forms. The path is a learned potential's or a straight one, which DFT checked only by single points."}, {"from": "E", "to": "F", "top, eV": null, "note": "No saddle was shown to join these forms. The path is a learned potential's or a straight one, which DFT checked only by single points."}, {"from": "F", "to": "G", "top, eV": null, "note": "No saddle was shown to join these forms. The path is a learned potential's or a straight one, which DFT checked only by single points."}, {"from": "G", "to": "F", "in which": "an atom of Si moves 3.28 Å, an atom of Si moves 3.02 Å, the guest moves 2.59 Å, an atom of Si moves 1.73 Å and an atom of Si moves 1.22 Å", "top, eV": 2.99}, {"from": "F", "to": "E", "top, eV": null, "note": "No saddle was shown to join these forms. The path is a learned potential's or a straight one, which DFT checked only by single points."}, {"from": "E", "to": "D", "top, eV": null, "note": "No saddle was shown to join these forms. The path is a learned potential's or a straight one, which DFT checked only by single points."}, {"from": "D", "to": "C", "top, eV": null, "note": "No saddle was shown to join these forms. The path is a learned potential's or a straight one, which DFT checked only by single points."}, {"from": "C", "to": "B", "top, eV": null, "note": "No saddle was shown to join these forms. The path is a learned potential's or a straight one, which DFT checked only by single points."}, {"from": "B", "to": "A", "top, eV": null, "note": "No saddle was shown to join these forms. The path is a learned potential's or a straight one, which DFT checked only by single points."}]}, "notes_on_the_results": {"doubts": ["The fixed cell holds 0.28 eV of strain with the lowest interstitial, and in a larger one its energy would probably be lower by half of that or more.", "The fixed cell holds 0.43 eV of strain with the highest saddle, and in a larger one its energy would probably be lower by half of that or more.", "The fixed cell holds 0.48 eV of strain with the highest saddle of a further direction, and in a larger one its energy would probably be lower by half of that or more.", "At a limiting saddle it's mostly the host's atoms that move, so its prefactor assumes a quantum of 20 meV for them.", "The barrier of a further direction rests on a hop that DFT checked only by single points, as no descent from a saddle confirmed it. No path was found without that hop."]}, "run_times": ["a perfect crystal, relaxed in r²SCAN in VASP, 4 runs (2 to 6 atoms): 74 to 2,178 s each on 32 vCPUs (AMD EPYC, Intel Xeon).", "a perfect crystal, relaxed in PBEsol in VASP, 3 runs (2 to 6 atoms): 35 to 829 s each on 32 vCPUs (AMD EPYC).", "a perfect crystal, relaxed in RPBE in VASP, 3 runs (2 to 6 atoms): 33 to 1,400 s each on 32 vCPUs (AMD EPYC, Intel Xeon).", "a perfect crystal, relaxed in r²SCAN+rVV10 in VASP, 3 runs (2 to 6 atoms): 77 to 1,338 s each on 32 vCPUs (AMD EPYC).", "a reference gas, relaxed in r²SCAN in VASP, with its vibrations, 3 runs (2 atoms): 191 to 381 s each on 16 vCPUs (AMD EPYC, Intel Xeon).", "a reference gas, relaxed in PBEsol in VASP, with its vibrations, 3 runs (2 atoms): 65 to 195 s each on 16 vCPUs (AMD EPYC).", "a reference gas, relaxed in RPBE in VASP, with its vibrations, 3 runs (2 atoms): 65 to 102 s each on 16 vCPUs (AMD EPYC).", "a reference gas, relaxed in r²SCAN+rVV10 in VASP, with its vibrations, 3 runs (2 atoms): 435 to 550 s each on 16 vCPUs (AMD EPYC, Intel Xeon).", "single points in r²SCAN and r²SCAN+rVV10 in VASP, with Bader charges by critic2, and r²SCAN's levels on the fine mesh, 6 runs (96 to 97 atoms): 1,942 to 7,224 s each on 32 vCPUs (AMD EPYC, Intel Xeon).", "a PBEsol single point in VASP, on the coarse mesh, 6 runs (96 to 97 atoms): 371 to 594 s each on 16 vCPUs (AMD EPYC, Intel Xeon).", "a RPBE single point in VASP, on the coarse mesh, 6 runs (96 to 97 atoms): 398 to 665 s each on 16 vCPUs (AMD EPYC).", "a search for forms and paths with the learned potential PET-OMat-S 1.0, which only proposes structures (97 atoms): 2,184 s on 8 vCPUs (AMD EPYC).", "a search for forms and paths with the learned potential PET-MAD-S 1.6, which only proposes structures (97 atoms): 1,928 s on 8 vCPUs (AMD EPYC).", "the choice of the next runs, with any further paths from the learned potential PET-OMat-S 1.0, 14 runs: 3 to 114 s each on 4 vCPUs (AMD EPYC, Intel Xeon).", "a r²SCAN single point in VASP, to screen a proposed structure, 112 runs (97 atoms): 284 to 1,154 s each on 16 vCPUs (AMD EPYC, Intel Xeon).", "a r²SCAN relaxation in VASP, with the guest's force constants (97 atoms): 1,574 s on 32 vCPUs (AMD EPYC).", "a r²SCAN search for a saddle in VASP, with the guest's force constants and a descent to its ends, 10 runs (97 atoms): 755 to 8,588 s each on 32 vCPUs (AMD EPYC, Intel Xeon).", "a r²SCAN search for a saddle in VASP, from an elastic band, with the guest's force constants and a descent to its ends (97 atoms): 5,104 s on 32 vCPUs (AMD EPYC).", "PBEsol single points in VASP, with and without spin, 2 runs (97 atoms): 921 to 1,337 s each on 16 vCPUs (AMD EPYC)."]}